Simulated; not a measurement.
{"formula": "Zr2RuPt5", "space_group": "Pbam", "property": "Bader charges", "method": {"name": "r²SCAN, with Bader's analysis of the density", "program": "our DFT code", "known_error": "In our tests on over 100 crystals, our DFT code's and VASP's mean charges of an element differed by 0.01 e in the median, and by about 0.3 e at most, in perchlorates, where our DFT code's match a calculation with all the electrons."}, "notes": ["A Bader charge is not an oxidation state: in a salt it's usually smaller, and in an alloy it also counts how the atoms share the space.", "Our own script averages the atoms' charges, and gives any maximum of the density on a bond between two like atoms of a non-metal or metalloid to those atoms.", "Electrons between the atoms, as in an electride, count as an atom's unless the density has a maximum there.", "The values leave out spin–orbit coupling."], "structure": {"cell": {"a": 5.681, "b": 11.371, "c": 3.969}, "sites": [["Zr", "4g", 0.2387, 0.1212, 0], ["Ru", "2b", 0, 0, 0.5], ["Pt", "2d", 0, 0.5, 0.5], ["Pt", "4g", 0.2476, 0.3764, 0], ["Pt", "4h", 0.0072, 0.7508, 0.5]], "relaxed_in": "r²SCAN", "starting_structure": "a guess, made by putting other elements into another crystal's structure, and relaxing or resizing it with learned potentials"}, "values": {"mean_charges_e": {"Zr": 1.89, "Ru": -0.22, "Pt": -0.71}, "mean_basin_volumes_Å3": {"Zr": 11.5, "Ru": 15.6, "Pt": 17.9}}, "ground_state": {"method": "r²SCAN", "program": "our DFT code", "energy_above_hull_meV_per_atom": 6, "magnetic_order": "none"}, "run_times": {"this_property": ["Our DFT code, r²SCAN single point with Bader charges (16 atoms, 324 k-points): 20 s on 16 vCPUs (AMD EPYC)."]}}